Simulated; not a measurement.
{"subject": "Segregation of As to the Σ3 (111)[1-10] symmetric tilt boundary of Mo (bcc)", "series": ["Guests at the Σ3 (111)[1-10] symmetric tilt boundary of Mo (bcc), in which the guest changes", "As at the grain boundaries of Mo (bcc), in which the boundary changes", "As at the Σ3 (111)[1-10] symmetric tilt boundary of bcc metals, in which the host changes"], "method": "Plane-wave PAW r²SCAN, at a cutoff of 450 eV, with no spin–orbit coupling, zero-point energy or entropy. The periodic cell has 120 sites and one guest for every 0.69 nm² of the boundary, 8.9 Å from its images. Its size is fixed, and its second boundary, whose atoms are held, is 13.9 Å away. The learned potential PET-MAD proposed forms at the boundary from 24 starts. r²SCAN relaxed 6 of those forms, mostly the likeliest to be lowest. The perfect crystal, in a cell of 128 sites, was searched likewise. The starts had the guest both on sites and in holes, and an atom that it replaces goes to the perfect crystal. The boundary has more symmetry than the whole cell, so some of the forms that were relaxed may be near copies. Only the lowest of any that match is listed. A guest beside a vacancy wasn't tried, and a large one may lie lower there. Relaxations ran to 0.015 eV/Å, looser than the program's default, on 6 k-points with a Gaussian smearing of 0.25 eV. Each energy is a single point on 30 k-points, at a smearing of 0.15 eV, with a search for lower electronic states, extrapolated to no smearing. In those the program solves a few k-points and interpolates to the rest, which isn't its default, and the search's trials take a coarser mesh. The other cells' meshes are about as dense. The other methods are such single points on r²SCAN's lowest structures, scaled to their own volume of Mo: PBEsol (300 eV, lengths × 0.9932) and RPBE (300 eV, lengths × 1.008). Neighbours are an element's atoms up to 1.25 times as far as its nearest. A segregation energy is a form's energy less that of the guest's lowest form in the perfect crystal, so a negative one means that the boundary binds it. Whether the guest would dissolve or precipitate isn't tested.", "known_errors": "In our tests on 14 cases in metals, twice the area moved the lowest segregation energy by 0.04 eV on average (6% of the mean size, and at most 0.20 eV), and the change in the work of separation by 0.05 eV on average (5% of the mean size, and at most 0.39 eV). Harder searches on other potentials found a form over 0.05 eV lower, in the bulk or at the boundary, in none of 40 random cases, and on the faces in 1 of 40.", "lab_check": "This sort missed its lab check, of segregation energies in metals. Differences between guests' enthalpies in one metal were off by 0.43 eV, or 139% of their measured size. The median of three of our higher-energy boundaries stood for a polycrystal. Ours is the lowest site's energy at 0 K, while a measurement is made hot, and averages over many sites.", "clean_boundary": {"method": "r²SCAN", "crystal": "bcc", "sigma": 3, "disorientation_deg": 60.0, "energy_J_m2": 2.026, "excess_volume_A": 0.26, "work_of_separation_J_m2": 4.41, "roomiest_hole_radius_A": 2.1, "roomiest_hole_radius_in_the_bulk_A": 1.76, "repeat_in_coincidence_cells": 1, "found_by": "A search of 2,861 trials on interatomic potentials, ranked by the learned PET-MAD, varied the grains' slide, the boundary's number of atoms and its repeat, at the crystal's composition. r²SCAN relaxed the lowest candidates, and this is the lowest of those that ended soundly, or the simplest that ties with it. Another form lies within 3% of its energy."}, "in_the_perfect_crystal": [{"form": "in place of Mo", "r²SCAN": {"site_without_the_guest": {"neighbours": "14 Mo at a mean 2.91 Å", "Voronoi_volume_A3": 15.6}, "guest_to_neighbours_A": {"Mo": [2.75, 2.75, 2.75, 2.75, 2.75, 2.75, 2.75, 2.75, 3.14, 3.14, 3.14, 3.14, 3.14, 3.14]}, "guest_Voronoi_volume_A3": 15.9, "largest_move_of_the_host_A": 0.02, "guest_Bader_charge_e": -0.84}}], "at_the_boundary": [{"form": "in place of Mo, 1.2 Å from the plane", "r²SCAN": {"site_without_the_guest": {"neighbours": "10 Mo at a mean 2.76 Å", "Voronoi_volume_A3": 15.4}, "guest_to_neighbours_A": {"Mo": [2.44, 2.52, 2.61, 2.66, 2.67, 2.77, 2.84, 2.93, 2.94, 3.02]}, "guest_Voronoi_volume_A3": 15.2, "largest_move_of_the_host_A": 0.14, "guest_Bader_charge_e": -0.98, "segregation_energy_eV": -1.29}}, {"form": "in place of Mo, 1.2 Å from the plane (the tightest site)", "r²SCAN": {"site_without_the_guest": {"neighbours": "10 Mo at a mean 2.77 Å", "Voronoi_volume_A3": 15.4}, "guest_to_neighbours_A": {"Mo": [2.44, 2.52, 2.62, 2.66, 2.67, 2.76, 2.89, 2.94, 2.95, 3.0]}, "guest_Voronoi_volume_A3": 15.2, "largest_move_of_the_host_A": 0.13, "guest_Bader_charge_e": -0.98, "segregation_energy_eV": -1.28}}, {"form": "interstitial, on the plane", "r²SCAN": {"nearest_site_of_the_clean_cell_A": 1.92, "guest_to_neighbours_A": {"Mo": [2.33, 2.33, 2.66, 2.66, 2.67, 2.81, 2.81, 2.84, 2.85]}, "guest_Voronoi_volume_A3": 13.9, "largest_move_of_the_host_A": 0.42, "guest_Bader_charge_e": -0.88, "segregation_energy_eV": -0.82}}, {"form": "in place of Mo, on the plane (the roomiest site)", "r²SCAN": {"site_without_the_guest": {"neighbours": "14 Mo at a mean 3.00 Å", "Voronoi_volume_A3": 18.1}, "guest_to_neighbours_A": {"Mo": [2.76, 2.77, 2.83, 2.84, 2.85, 2.85, 2.95, 2.98, 3.1, 3.13, 3.24, 3.28, 3.35, 3.35]}, "guest_Voronoi_volume_A3": 18.4, "largest_move_of_the_host_A": 0.07, "guest_Bader_charge_e": -0.76, "segregation_energy_eV": -0.7}}, {"form": "in place of Mo, 1.9 Å from the plane", "r²SCAN": {"site_without_the_guest": {"neighbours": "13 Mo at a mean 2.94 Å", "Voronoi_volume_A3": 17.0}, "guest_to_neighbours_A": {"Mo": [2.65, 2.66, 2.67, 2.71, 2.73, 2.74, 2.75, 3.1, 3.13, 3.15, 3.16, 3.28]}, "guest_Voronoi_volume_A3": 17.0, "largest_move_of_the_host_A": 0.09, "guest_Bader_charge_e": -0.82, "segregation_energy_eV": -0.65}}, {"form": "in place of Mo, 1.9 Å from the plane", "r²SCAN": {"site_without_the_guest": {"neighbours": "13 Mo at a mean 2.93 Å", "Voronoi_volume_A3": 17.0}, "guest_to_neighbours_A": {"Mo": [2.65, 2.66, 2.67, 2.71, 2.73, 2.75, 2.75, 3.1, 3.12, 3.13, 3.15]}, "guest_Voronoi_volume_A3": 17.0, "largest_move_of_the_host_A": 0.09, "guest_Bader_charge_e": -0.82, "segregation_energy_eV": -0.65}}], "lowest_form": {"segregation_energy_eV": {"r²SCAN": -1.29, "PBEsol": -1.09, "RPBE": -1.11}, "agreement": "The methods agree on the sign. In r²SCAN, PBEsol and RPBE the boundary binds the guest. They span 0.20 eV, or 16% of the largest."}, "cohesion": {"method": "The cell is parted at the weakest cut that was found for the clean boundary (others may be as weak) by 13 Å of vacuum, with a dipole correction, and relaxed. The change in the work of separation is the guest's energy on the faces less that in its lowest form at the boundary (Rice and Wang's measure), so a positive one strengthens it and a negative one embrittles it. This is ideal brittle parting, with no plasticity, and it matters only as far as the guest gathers there. r²SCAN relaxed 3 of the potential's forms on the faces.", "lab_check": "This sort passed its lab check, of the sign of a guest's effect on cohesion in metals. Most of those measurements are loose, and the size of the change is unchecked.", "with_the_guest_in_its_lowest_form_on_or_just_under_either_face": {"form": "added, 1.0 Å beyond the outermost plane of a face", "r²SCAN": {"guest_to_neighbours_A": {"Mo": [2.61, 2.73, 2.73, 2.74, 3.05, 3.05, 3.06]}, "largest_move_of_the_host_A": 0.21, "guest_Bader_charge_e": -0.83, "change_in_work_function_eV": 0.21, "segregation_energy_eV": -2.87}, "change_in_work_of_separation_eV_per_guest": {"r²SCAN": -1.58, "PBEsol": -1.49, "RPBE": -1.55}, "at_this_coverage": {"r²SCAN": {"J_m2": -0.37, "percent_of_the_clean_work": -8.3}}, "agreement": "The methods agree on the sign. In r²SCAN, PBEsol and RPBE it lowers the work of separation of the boundary. They span 0.09 eV, or 6% of the largest."}, "with_the_guest_left_where_that_cut_finds_it": {"form": "in place of Mo, 0.6 Å beneath the outermost plane of a face, though open to the vacuum", "r²SCAN": {"site_without_the_guest": {"neighbours": "10 Mo at a mean 2.79 Å"}, "guest_to_neighbours_A": {"Mo": [2.67, 2.67, 2.67, 2.73, 2.73, 2.74, 2.84, 3.2, 3.2, 3.23]}, "largest_move_of_the_host_A": 0.07, "guest_Bader_charge_e": -0.91, "change_in_work_function_eV": -0.09, "segregation_energy_eV": -1.54}, "change_in_work_of_separation_eV_per_guest": {"r²SCAN": -0.25, "PBEsol": -0.32, "RPBE": -0.33}, "at_this_coverage": {"r²SCAN": {"J_m2": -0.06, "percent_of_the_clean_work": -1.3}}, "agreement": "The methods agree on the sign. In r²SCAN, PBEsol and RPBE it lowers the work of this parting, which isn't the easiest. They span 0.08 eV, or 24% of the largest."}}, "structure": {"about": "The lowest form at the boundary, relaxed in r²SCAN, in Å, from the guest outwards. The boundary is normal to z.", "cell": [[8.912, 0.0, 0.0], [4.456, 7.718, 0.0], [0.0, 0.0, 27.811]], "atoms": "As 0.00 0.00 0.00; Mo -0.08 0.36 -2.41; Mo 0.01 0.06 2.52; Mo 0.01 -2.54 0.60; Mo -2.22 1.35 0.57; Mo 2.23 1.35 0.57; Mo 2.16 -1.07 -1.36; Mo -2.25 -1.08 -1.35; Mo -2.21 -1.23 1.49; Mo 2.23 -1.22 1.48; Mo 0.01 2.63 1.49; Mo -0.04 2.84 -1.38; Mo -0.09 -2.23 -3.27; Mo 0.01 -2.52 3.34; Mo 2.14 1.63 -3.23; Mo -2.22 1.35 3.34; Mo 2.25 1.35 3.34; Mo -2.31 1.63 -3.22; Mo -2.20 -3.82 -0.12; Mo 2.21 -3.82 -0.13; Mo 4.47 0.08 -0.14; Mo 2.12 -0.92 -4.18; Mo 2.15 -3.49 -2.54; Mo -2.30 -0.92 -4.18; Mo -2.32 -3.49 -2.54; Mo -2.22 -1.22 4.24; Mo 2.24 -1.22 4.24; Mo 0.01 2.64 4.24; Mo -2.23 -3.79 2.45; Mo 2.25 -3.79 2.45; Mo 4.36 0.32 -2.56; Mo -0.09 2.91 -4.18; Mo 4.47 0.06 2.44; Mo -0.09 0.35 -5.10; Mo -4.45 -2.50 0.53; Mo 0.01 0.06 5.18; Mo 4.42 2.77 -1.32; Mo 4.47 2.62 1.54; Mo -4.54 -2.23 -3.26; Mo -4.44 -2.51 3.30; Mo -0.09 -2.22 -6.00; Mo 0.01 -2.51 6.07; Mo 2.14 -3.52 -5.12; Mo 2.13 1.64 -6.00; Mo -2.21 1.35 6.07; Mo 2.24 1.35 6.07; Mo -2.32 -3.52 -5.12; Mo -2.32 1.64 -6.00; Mo 4.47 2.64 4.24; Mo 4.37 2.93 -4.18; Mo 4.37 0.34 -5.12; Mo -2.22 -3.79 5.16; Mo 2.25 -3.79 5.16; Mo 4.47 0.06 5.16; Mo 2.13 -0.94 -6.90; Mo -2.31 -0.94 -6.91; Mo -2.21 -1.22 6.99; Mo 2.24 -1.22 6.99; Mo 0.02 2.64 6.99; Mo -0.09 2.92 -6.91; Mo -0.09 0.35 -7.82; Mo -4.55 -2.22 -6.00; Mo 0.02 0.07 7.90; Mo -4.44 -2.51 6.07; Mo 4.37 2.92 -6.91; Mo 4.47 2.64 6.98; Mo 2.14 -3.51 -7.83; Mo -2.32 -3.51 -7.83; Mo 4.36 0.35 -7.83; Mo -0.09 -2.23 -8.74; Mo -2.21 -3.79 7.89; Mo 2.24 -3.79 7.89; Mo 4.47 0.07 7.89; Mo 0.01 -2.50 8.78; Mo 2.14 1.63 -8.74; Mo -2.21 1.36 8.79; Mo 2.24 1.36 8.79; Mo -2.32 1.63 -8.74; Mo 2.13 -0.94 -9.66; Mo -2.32 -0.94 -9.66; Mo -2.21 -1.22 9.72; Mo 2.25 -1.22 9.72; Mo 0.02 2.64 9.72; Mo -0.09 2.92 -9.66; Mo -4.55 -2.23 -8.74; Mo -4.44 -2.50 8.78; Mo -0.09 0.35 -10.56; Mo 0.01 0.08 10.66; Mo 4.36 2.92 -9.66; Mo 4.47 2.64 9.72; Mo 2.14 -3.51 -10.56; Mo -2.32 -3.51 -10.56; Mo 4.36 0.35 -10.56; Mo -2.21 -3.78 10.66; Mo 2.24 -3.78 10.66; Mo 4.47 0.08 10.66; Mo 0.02 -2.50 11.36; Mo -2.21 1.36 11.36; Mo 2.25 1.36 11.36; Mo -0.09 -2.24 -11.45; Mo 2.14 1.62 -11.45; Mo -2.32 1.62 -11.45; Mo -4.44 -2.50 11.36; Mo -4.55 -2.24 -11.45; Mo 2.13 -0.94 -12.39; Mo -2.32 -0.94 -12.39; Mo -0.09 2.92 -12.39; Mo 2.19 -1.08 12.57; Mo -2.27 -1.08 12.57; Mo -0.04 2.78 12.57; Mo -0.09 0.33 -13.33; Mo 4.36 2.92 -12.39; Mo 4.42 2.78 12.57; Mo 2.14 -3.53 -13.33; Mo -0.09 -2.23 13.78; Mo -2.32 -3.53 -13.33; Mo 4.36 0.33 -13.33; Mo 2.13 1.63 13.78; Mo -2.32 1.63 13.78; Mo -4.55 -2.23 13.78"}, "run_times": ["relaxations with the learned potential PET-MAD, which propose the guest's sites, 3 runs (120 to 128 atoms): 93 to 108 s each on 16 vCPUs (AMD EPYC, Intel Xeon).", "r²SCAN relaxation, 12 runs (120 to 129 atoms): 177 to 671 s each on 8 vCPUs (AMD EPYC, AMD EPYC 9755, Intel Xeon).", "r²SCAN single point, with a search for lower electronic states, in the DFT code, 8 runs (120 to 128 atoms): 340 to 1,307 s each on 16 vCPUs (AMD EPYC, Intel Xeon).", "PBEsol stresses of the perfect crystal, for its lattice, in the DFT code (1 atoms): 5 s on 16 vCPUs (AMD EPYC).", "PBEsol single point, with a search for lower electronic states, in the DFT code, 3 runs (120 to 128 atoms): 144 to 603 s each on 16 vCPUs (AMD EPYC, Intel Xeon).", "RPBE stresses of the perfect crystal, for its lattice, in the DFT code (1 atoms): 4 s on 16 vCPUs (AMD EPYC).", "RPBE single point, with a search for lower electronic states, in the DFT code, 3 runs (120 to 128 atoms): 100 to 759 s each on 16 vCPUs (AMD EPYC, Intel Xeon).", "r²SCAN single point, with a search for lower electronic states, in the DFT code, 2 runs (120 atoms): 47 to 62 s each on one H200.", "PBEsol single point, with a search for lower electronic states, in the DFT code, 2 runs (120 atoms): 24 s each on one H200.", "RPBE single point, with a search for lower electronic states, in the DFT code (120 atoms): 23 s on one H200.", "r²SCAN relaxation, in which at least one calculation stopped for want of memory, 5 runs: 527 to 1,131 s each on 8 vCPUs (AMD EPYC, Intel Xeon).", "r²SCAN relaxation (120 atoms): 19 s on one H200.", "r²SCAN relaxation, 4 runs (120 to 121 atoms): 361 to 1,112 s each on 16 vCPUs (AMD EPYC, Intel Xeon, Intel Xeon 6975P-C).", "r²SCAN single point, with a search for lower electronic states, in the DFT code, 3 runs (120 to 121 atoms): 67 to 80 s each on one H100.", "PBEsol single point, with a search for lower electronic states, in the DFT code, 2 runs (120 to 121 atoms): 28 to 30 s each on one H100.", "RPBE single point, with a search for lower electronic states, in the DFT code, 3 runs (120 to 121 atoms): 25 to 34 s each on one H100."]}